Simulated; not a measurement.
{"series": "Mg at the Σ3 (112)[1-10] symmetric tilt boundary of fcc metals", "what_changes": "the host", "about": "These values are gathered from the members' own records, and the series may have further members that aren't given here. A pair of members is compared in the methods that have both. The methods disagree on it if two put it in opposite orders, each by more than any stated margin, and it's otherwise too close to tell if one is within that margin. Signs are counted likewise. A percentage is null where the mean size is within the margin. Agreement between methods doesn't show that they're right.", "quantities": [{"quantity": "segregation energy, in eV: the guest's lowest form at the boundary less its lowest in the bulk, so negative where it's bound", "methods_and_checks": ["r²SCAN relaxations, from a learned potential's search, with the other methods as single points on those structures, scaled to their own lattices. They're at 0 K, with one guest in a small periodic cell. In our tests on 14 cases in metals, twice the area moved the lowest segregation energy by 0.04 eV on average (6% of the mean size, and at most 0.20 eV), and the change in the work of separation by 0.05 eV on average (5% of the mean size, and at most 0.39 eV). Harder searches on other potentials found a form over 0.05 eV lower, in the bulk or at the boundary, in none of 40 random cases, and on the faces in 1 of 40. This sort missed its lab check, of segregation energies in metals. Differences between guests' enthalpies in one metal were off by 0.43 eV, or 139% of their measured size. The median of three of our higher-energy boundaries stood for a polycrystal. Ours is the lowest site's energy at 0 K, while a measurement is made hot, and averages over many sites."], "members": [{"member": "Al", "r²SCAN": -0.23, "PBEsol": -0.21, "RPBE": -0.21}, {"member": "Cu", "r²SCAN": -0.33, "PBEsol": -0.32, "RPBE": -0.29}, {"member": "Rh", "r²SCAN": -0.17, "PBEsol": -0.23, "RPBE": -0.2}, {"member": "Ir", "r²SCAN": -0.15, "PBEsol": -0.12, "RPBE": -0.13}], "agreement": {"margin": 0.05, "all methods": {"on_each_member's_sign": {"agree": 4, "disagree": 0}, "on_each_pair's_order": {"agree": 4, "disagree": 0, "too_close_to_tell": 2}}, "PBEsol against r²SCAN": {"on_each_member's_sign": {"agree": 4, "disagree": 0}, "on_each_pair's_order": {"agree": 4, "disagree": 0, "too_close_to_tell": 2}, "mean_difference": 0.0, "mean_absolute_difference_as_percent_of_the_mean_size": 13.6, "mean_absolute_difference_in_changes_between_members_as_percent_of_their_mean_size": 46.7}, "RPBE against r²SCAN": {"on_each_member's_sign": {"agree": 4, "disagree": 0}, "on_each_pair's_order": {"agree": 4, "disagree": 0, "too_close_to_tell": 2}, "mean_difference": 0.0125, "mean_absolute_difference_as_percent_of_the_mean_size": 12.5, "mean_absolute_difference_in_changes_between_members_as_percent_of_their_mean_size": 35.0}}}, {"quantity": "change in the ideal work of separation, in eV for each guest, when the boundary is parted into two free faces, with the guest in its lowest form on or just under either face", "methods_and_checks": ["r²SCAN relaxations, from a learned potential's search, with the other methods as single points on those structures, scaled to their own lattices. They're at 0 K, with one guest in a small periodic cell. In our tests on 14 cases in metals, twice the area moved the lowest segregation energy by 0.04 eV on average (6% of the mean size, and at most 0.20 eV), and the change in the work of separation by 0.05 eV on average (5% of the mean size, and at most 0.39 eV). Harder searches on other potentials found a form over 0.05 eV lower, in the bulk or at the boundary, in none of 40 random cases, and on the faces in 1 of 40. This sort passed its lab check, of the sign of a guest's effect on cohesion in metals. Most of those measurements are loose, and the size of the change is unchecked."], "members": [{"member": "Al", "r²SCAN": -0.17, "PBEsol": -0.17, "RPBE": -0.11}, {"member": "Cu", "r²SCAN": -0.43, "PBEsol": -0.49, "RPBE": -0.15}, {"member": "Rh", "r²SCAN": -0.76, "PBEsol": -0.95, "RPBE": -0.51}, {"member": "Ir", "r²SCAN": -1.17, "PBEsol": -1.45, "RPBE": -1.02}], "agreement": {"margin": 0.05, "all methods": {"on_each_member's_sign": {"agree": 4, "disagree": 0}, "on_each_pair's_order": {"agree": 5, "disagree": 0, "too_close_to_tell": 1}}, "PBEsol against r²SCAN": {"on_each_member's_sign": {"agree": 4, "disagree": 0}, "on_each_pair's_order": {"agree": 6, "disagree": 0}, "mean_difference": -0.133, "mean_absolute_difference_as_percent_of_the_mean_size": 20.9, "mean_absolute_difference_in_changes_between_members_as_percent_of_their_mean_size": 29.1}, "RPBE against r²SCAN": {"on_each_member's_sign": {"agree": 4, "disagree": 0}, "on_each_pair's_order": {"agree": 5, "disagree": 0, "too_close_to_tell": 1}, "mean_difference": 0.185, "mean_absolute_difference_as_percent_of_the_mean_size": 29.2, "mean_absolute_difference_in_changes_between_members_as_percent_of_their_mean_size": 22.8}}}]}